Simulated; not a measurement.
{"subject": "a clean grain boundary", "material": "TiC (rock salt)", "boundary": "Σ17 (223)[1-10] symmetric tilt boundary", "method": "Plane-wave PAW DFT in our DFT code, at 0 K, without vibrations or spin–orbit coupling. The cell is a periodic bicrystal of 92 atoms, with two equivalent boundaries about 12 Å apart. r²SCAN relaxed its atoms (to 0.01 eV/Å, from a shaken start in place of the program's test for saddles) and its third vector, with the other two held at r²SCAN's bulk lattice. The boundary's energy is the bicrystal's excess over the perfect crystal, on the same k-points in the plane. The work of separation is the energy to part one boundary into two faces in 2 times its repeat, so it has no plastic work and no larger reconstruction. The faces are as the cut leaves them, and may keep part of the boundary. They may also be rough, or rebuild within that repeat as they relax. r²SCAN relaxed the faces on a coarser mesh, and their energy is on one as fine as the bicrystal's. Wherever its k-points in the plane aren't the bicrystal's, the work counts from a further single point of the bicrystal on them. The values in PBEsol and RPBE are single points on r²SCAN's structures, scaled evenly to each method's own bulk volume. The bicrystal's mesh has 84 k-points, a Gaussian smearing of 0.15 eV is extrapolated to none, and the smooth cutoff's middle is 450 eV in r²SCAN, 450 eV in PBEsol and 450 eV in RPBE. The search for lower electronic states was on for these energies.", "search": "Potentials only proposed the structures. 3,033 trials, many with annealing, varied the grains' slide and the boundary's number of atoms, in repeats of up to 2 coincidence cells, at the crystal's own composition. Most ran on the learned potential NEP89, and the learned potential PET-MAD ranked the best. The first two searches, which were independent, ended on the same energy. r²SCAN relaxed 4 candidates, and this is the lowest that ended soundly, or the simplest within 0.003 J/m² plus 0.7% of it. The cut is the weaker in r²SCAN of the two weakest that the potential found in 728 trials, in the boundary's own repeat and a larger one. It tried flat and wavy cuts, and others from annealing which side each atom goes to, on a fitted count of broken bonds.", "lab_check": "Our energies of conducting compounds' boundaries have no lab check, as we found no usable measurement.", "our_tests": "These are of samples from all our crystals. Of 62 boundaries searched again, about three times as long and from other seeds, 4 fell by 3 to 5% in energy and no other by over 1%. In 30, grains 1.7 times as thick changed the energy by 1.3% on average (at most 6.5%), and the excess volume by 0.03 Å (10% of its mean). Relaxing 13 again, with no symmetry and the program's own tolerances and test for saddles, left 12 within 0.5%, while one grain of the other transformed. On six, VASP's r²SCAN was within 3% of our DFT code's in the work of separation, and in the energy within 4%, or 0.003 J/m² for a twin of 0.02.", "doubts": ["Its work of separation is an upper bound, as a larger repeat or a further search may find a weaker cut.", "Some of these results are doubtful; see the notes after them."], "geometry": {"relation": "The upper grain is the lower one turned by 180° about the boundary's normal.", "disorientation_deg": 61.9, "lower_grain's_directions": {"x": "[1-10]", "y": "[33-4]"}, "r²SCAN_lattice_constants_A": [4.328, 4.328, 4.328], "in_series": ["symmetric tilt about [1-10], at 86.6° (the tilt angle, which is 0° on (001))"]}, "boundary_energy_J_m2": {"r²SCAN": 2.057, "PBEsol": 1.911, "RPBE": 1.706}, "work_of_separation_J_m2": {"r²SCAN": 4.76, "PBEsol": 5.13, "RPBE": 3.89}, "agreement": "The methods agree on the sign of the boundary's energy, and span 17% of r²SCAN's value. The methods agree on the sign of the work of separation, and span 26% of r²SCAN's value.", "r²SCAN_plain_faces": {"about": "r²SCAN relaxed the perfect crystal's slab, 14 Å thick or more and in its smallest repeat, at the flat cut on this plane that the potential found weakest. Where the grains' planes differ, it's the mean of their two slabs. They weren't rebuilt, and here lie well above the faces that the boundary's own cut leaves. The work to those faces is the work of that cleaving less the boundary's energy.", "work_of_cleaving_the_perfect_crystal_J_m2": 9.94, "work_of_separation_to_those_faces_J_m2": 7.88}, "r²SCAN_form": {"about": "A bond joins unlike atoms within 2.7 Å, so any between like atoms go uncounted. An atom is disturbed if its nearest shells, of twelve or more atoms, lie, as a root mean square, over a tenth of the shortest bond from their places in either grain. A hole's radius is the distance from its middle to the nearest nucleus. Counts are for one boundary.", "excess_volume_A3_per_A2": 0.27, "repeat_in_coincidence_cells": 1, "repeat's_area_A2": 38.6, "the_boundary's_plane_is": "a glide plane", "disturbed_atoms_per_nm2": 57.0, "net_bonds_missing_per_nm2": 10.4, "bonds_cut_in_separation_per_nm2": 36.3, "shortest_distances_A": {"bicrystal": {"C–C": 1.4, "C–Ti": 2.01, "Ti–Ti": 2.89}, "bulk": {"C–C": 3.06, "C–Ti": 2.16, "Ti–Ti": 3.06}}, "roomiest_hole's_radius_A": {"bicrystal": 1.96, "bulk": 1.87}}, "r²SCAN_sites": {"about": "The 12 most disturbed of the boundary's unlike sites, and then the bulk's.", "columns": ["element", "height_over_the_boundary_A", "in_each_repeat", "bonds", "shortest_bond_A", "mean_bond_A", "voronoi_volume_A3", "bader_charge_e"], "rows": [["C", 0.42, 2, 5, 2.33, 2.5, 11.8, -1.12], ["C", 0.62, 2, 6, 2.07, 2.16, 10.2, -1.92], ["Ti", 2.08, 2, 5, 2.09, 2.14, 11.7, 1.69], ["Ti", 1.65, 2, 5, 2.04, 2.16, 11.3, 1.59], ["C", 1.42, 2, 5, 2.17, 2.19, 8.4, -1.26], ["Ti", 0.5, 2, 5, 2.01, 2.11, 10.5, 1.61], ["Ti", 2.58, 2, 7, 2.05, 2.27, 11.1, 1.7], ["C", 3.12, 2, 6, 2.08, 2.13, 9.5, -1.79], ["Ti", 0.76, 2, 6, 2.17, 2.28, 11.8, 1.76], ["C", 3.49, 2, 6, 2.09, 2.16, 10.1, -1.9], ["C", 2.46, 2, 6, 2.04, 2.16, 10.0, -1.87], ["C", 1.87, 2, 6, 2.01, 2.17, 10.2, -1.83], ["Ti", "bulk", null, 6, 2.16, 2.16, 10.1, 1.79], ["C", "bulk", null, 6, 2.16, 2.16, 10.1, -1.79]]}, "r²SCAN_other_forms": [{"repeat_in_coincidence_cells": 1, "boundary_energy_J_m2": 2.055, "excess_volume_A3_per_A2": 0.2}, {"repeat_in_coincidence_cells": 2, "boundary_energy_J_m2": 2.327, "excess_volume_A3_per_A2": 0.31}], "r²SCAN_structure": {"about": "The relaxed bicrystal, in Cartesian Å. One boundary lies at z = 12.34, and the other at about 0.", "cell": [[3.06, 0.0, 0.0], [0.0, 12.617, 0.0], [0.0, 0.0, 24.678]], "atoms": ["C 2.30 8.66 0.42", "Ti 0.77 6.39 0.50", "C 0.77 11.86 0.62", "Ti 2.30 3.83 0.76", "C 2.30 7.68 1.42", "Ti 0.77 1.30 1.65", "C 0.77 4.91 1.87", "Ti 2.30 11.38 2.08", "C 2.30 2.39 2.46", "Ti 0.77 8.69 2.58", "Ti 2.30 6.11 3.00", "C 0.77 12.44 3.12", "C 2.30 9.84 3.49", "Ti 0.77 3.54 3.53", "C 0.77 7.24 4.02", "Ti 2.30 0.93 4.17", "C 2.30 4.63 4.54", "Ti 0.77 10.95 4.64", "Ti 2.30 8.35 5.14", "C 0.77 2.05 5.15", "Ti 0.77 5.75 5.60", "C 2.30 12.06 5.69", "C 0.77 9.46 6.17", "Ti 2.30 3.15 6.17", "C 2.30 6.86 6.65", "Ti 0.77 0.56 6.74", "C 0.77 4.26 7.19", "Ti 2.30 10.58 7.20", "Ti 0.77 7.97 7.70", "C 2.30 1.67 7.80", "Ti 2.30 5.37 8.17", "C 0.77 11.68 8.32", "Ti 0.77 2.77 8.80", "C 2.30 9.08 8.85", "C 0.77 6.49 9.22", "Ti 2.30 0.20 9.34", "Ti 0.77 10.23 9.76", "C 2.30 3.92 9.88", "Ti 2.30 7.54 10.26", "C 0.77 1.40 10.47", "Ti 0.77 5.01 10.68", "C 2.30 11.25 10.92", "Ti 2.30 2.48 11.58", "C 0.77 7.06 11.72", "Ti 0.77 12.54 11.84", "C 2.30 10.27 11.92", "C 0.77 3.96 12.76", "Ti 2.30 6.23 12.84", "C 2.30 0.75 12.96", "Ti 0.77 8.79 13.10", "C 0.77 4.94 13.76", "Ti 2.30 11.32 13.99", "C 2.30 7.71 14.21", "Ti 0.77 1.23 14.42", "C 0.77 10.23 14.80", "Ti 2.30 3.92 14.92", "Ti 0.77 6.51 15.34", "C 2.30 0.18 15.46", "C 0.77 2.77 15.83", "Ti 2.30 9.08 15.87", "C 2.30 5.37 16.36", "Ti 0.77 11.68 16.51", "C 0.77 7.98 16.88", "Ti 2.30 1.66 16.98", "Ti 0.77 4.27 17.48", "C 2.30 10.57 17.49", "Ti 2.30 6.87 17.94", "C 0.77 0.56 18.03", "C 2.30 3.15 18.51", "Ti 0.77 9.46 18.51", "C 0.77 5.75 18.99", "Ti 2.30 12.05 19.08", "C 2.30 8.36 19.53", "Ti 0.77 2.04 19.54", "Ti 2.30 4.64 20.04", "C 0.77 10.94 20.14", "Ti 0.77 7.24 20.51", "C 2.30 0.93 20.66", "Ti 2.30 9.84 21.14", "C 0.77 3.54 21.19", "C 2.30 6.13 21.55", "Ti 0.77 12.41 21.68", "Ti 2.30 2.38 22.10", "C 0.77 8.70 22.22", "Ti 0.77 5.08 22.60", "C 2.30 11.22 22.81", "Ti 2.30 7.61 23.02", "C 0.77 1.37 23.26", "Ti 0.77 10.14 23.92", "C 2.30 5.56 24.05", "Ti 2.30 0.08 24.18", "C 0.77 2.35 24.26"]}, "notes_on_the_results": {"doubts": ["Few or none of the search's random starts led straight to this form, so a lower one may well exist.", "In r²SCAN, PBEsol and RPBE the cleaved cell is spin-polarised."]}, "run_times": ["search for the boundary's low forms, on the learned potential NEP89 (in LAMMPS) and the learned potential PET-MAD, 4 runs: 932 to 1,344 s each on 16 vCPUs (AMD EPYC, Intel Xeon).", "r²SCAN relaxation of the bulk, in our DFT code (2 atoms): 14 s on 16 vCPUs (AMD EPYC).", "r²SCAN relaxation of one form of the boundary, with single points of it and of the perfect crystal, in our DFT code, 3 runs (92 atoms): 285 to 451 s each on 16 vCPUs (Intel Xeon).", "r²SCAN relaxation of one form of the boundary, with single points of it and of the perfect crystal, in our DFT code (184 atoms): 924 s on 32 vCPUs (Intel Xeon).", "r²SCAN single points of the bicrystal and the perfect crystal, in our DFT code, 3 runs (92 to 184 atoms): 32 to 66 s each on one H100.", "search for the weakest cut, on the learned potential PET-MAD, 2 runs (92 to 184 atoms): 75 to 202 s each on 16 vCPUs (AMD EPYC, Intel Xeon).", "r²SCAN relaxation and single point of the cleaved cell, in our DFT code, 5 runs (54 to 184 atoms): 90 to 181 s each on one H100.", "search for the weakest cut, by annealing on broken bonds and then on the learned potential PET-MAD, 2 runs (92 to 184 atoms): 244 to 455 s each on 16 vCPUs (AMD EPYC).", "r²SCAN single point of the bicrystal, on the k-points of its wider cleaved cell, in our DFT code (92 atoms): 20 s on one H100.", "PBEsol relaxation of the bulk, in our DFT code (2 atoms): 14 s on 16 vCPUs (AMD EPYC).", "PBEsol single points of the bicrystal and the perfect crystal, in our DFT code (92 atoms): 22 s on one H100.", "PBEsol single point of the cleaved cell, in our DFT code (184 atoms): 68 s on one H100.", "PBEsol single point of the bicrystal, on the k-points of its wider cleaved cell, in our DFT code (92 atoms): 18 s on one H100.", "RPBE relaxation of the bulk, in our DFT code (2 atoms): 12 s on 16 vCPUs (AMD EPYC).", "RPBE single points of the bicrystal and the perfect crystal, in our DFT code (92 atoms): 17 s on one H100.", "RPBE single point of the cleaved cell, in our DFT code (184 atoms): 49 s on one H100.", "RPBE single point of the bicrystal, on the k-points of its wider cleaved cell, in our DFT code (92 atoms): 16 s on one H100.", "search for the perfect crystal's weakest flat cut, on the learned potential PET-MAD (54 atoms): 32 s on 8 vCPUs (AMD EPYC)."]}